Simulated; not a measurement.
{"series": "Local modes of C_O in wurtzite ZnO, by charge", "what_changes": "the charge", "about": "These values are gathered from the members' own records, and the series may have further members that aren't given here. A pair of members is compared in the methods that have both. The methods disagree on it if two put it in opposite orders, each by more than any stated margin, and it's otherwise too close to tell if one is within that margin. Signs are counted likewise. A percentage is null where the mean size is within the margin. Agreement between methods doesn't show that they're right.", "quantities": [{"quantity": "the harmonic wavenumber of the highest local vibrational mode of the defect's light atoms and their neighbours, in cm⁻¹", "methods_and_checks": ["Plane-wave PAW DFT in VASP, by finite displacements, in cells of 64 to 224 sites. Each method relaxes the defect itself, on one fixed lattice. A mode counts as local only outside the host's phonon bands, so a defect with none may still vibrate faster than one whose mode lies in a gap between them. Another method's value is for the mode that is highest in r²SCAN, though it may not be that method's own highest. It's r²SCAN's value times their ratio, which may be from a smaller cell or fewer k-points. A small v is a vacancy. For modes of heavier atoms, r²SCAN passed a check against 45 measured lines in semiconductors, with none in an oxide. It found no mode for one. Its harmonic values of the rest were 2.0% off on average and 9% at worst, and its changes between defects in one host were 8% off, with the right sign in 269 of the 270 that were over 3%. HSE06 was about 2% off, and PBEsol and RPBE 3 to 4% too low."], "members": [{"member": "-1", "note": "In r²SCAN it lies 8% above the host's phonon bands. The light atom with the largest share is C (82%), which is nearest to Zn at 1.94 Å and Zn at 1.95 Å.", "r²SCAN": 633.0, "HSE06": 635.0, "PBEsol": 630.0, "RPBE": 648.0}, {"member": "0", "note": "In r²SCAN it lies 2% above the host's phonon bands, but so near them that the longest longitudinal optical waves, which the cell lacks, may reach it. The light atom with the largest share is C (84%), which is nearest to Zn at 1.99 Å and Zn at 1.99 Å.", "r²SCAN": 598.0, "HSE06": 593.0, "PBEsol": 583.0, "RPBE": 618.0}], "agreement": {"margin": 10.0, "all methods": {"on_each_member's_sign": {"agree": 2, "disagree": 0}, "on_each_pair's_order": {"agree": 1, "disagree": 0}}, "HSE06 against r²SCAN": {"on_each_member's_sign": {"agree": 2, "disagree": 0}, "on_each_pair's_order": {"agree": 1, "disagree": 0}, "mean_difference": -1.5, "mean_absolute_difference_as_percent_of_the_mean_size": 0.6, "mean_absolute_difference_in_changes_between_members_as_percent_of_their_mean_size": 20.0}, "PBEsol against r²SCAN": {"on_each_member's_sign": {"agree": 2, "disagree": 0}, "on_each_pair's_order": {"agree": 1, "disagree": 0}, "mean_difference": -9.0, "mean_absolute_difference_as_percent_of_the_mean_size": 1.5, "mean_absolute_difference_in_changes_between_members_as_percent_of_their_mean_size": 34.3}, "RPBE against r²SCAN": {"on_each_member's_sign": {"agree": 2, "disagree": 0}, "on_each_pair's_order": {"agree": 1, "disagree": 0}, "mean_difference": 17.5, "mean_absolute_difference_as_percent_of_the_mean_size": 2.8, "mean_absolute_difference_in_changes_between_members_as_percent_of_their_mean_size": 14.3}}}]}